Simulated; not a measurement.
{"reaction": "GaH2F + AlH3 → GaH3 + AlH2F", "what": "Exchange of ligands in the gas: F on Ga changes places with H on the Al of AlH3.", "about": "One reaction of two uncharged molecules in the gas. The first is a precursor for atomic layer or chemical vapour deposition, a fragment of one or the product of its earlier exchanges, and the other a co-reactant, etchant, by-product or radical that it may meet. Such reactions run where doses overlap, and are only analogues of those on a surface. The reaction was listed by rule, so the same pair may react faster in another way, and its molecules may never have been made. Each is taken as a monomer, though some, such as BH3 and many of Al's, dimerise. Formulas show which atoms are joined, and no multiple bonds.", "method": {"program": "PySCF 2.15.1, in Gaussian basis sets with density fitting. Elements beyond Kr have scalar-relativistic core potentials, and lighter ones no relativity.", "search": "The learned potential OrbMol-v2 searched each molecule's shapes, conformers and spins. It sought the path from random guesses with the bonds half made, and by drawing the free molecules together, and followed each saddle down on both sides. Isomers of one complex are taken to interconvert freely.", "structures": "The lowest few forms of each molecule and the lowest path's saddles were relaxed in ωB97X-D3(BJ), in def2-TZVP with def2-SVP on C and H. So were that path's intermediates, and the reactants' complex and the deepest one where the potential binds them by over 34 kJ/mol, in one whole spin. That functional also gave the harmonic vibrations (by finite differences), the dipoles, the Mayer bond orders and the Hirshfeld charges, whose free atoms are spherical, spin-restricted Hartree–Fock ones.", "energies": "Single points on those structures in def2-TZVPD, with no counterpoise correction. ωB97M-V is the main method, and each molecule has the spin that is lowest in it. Open shells are unrestricted, and so is a singlet saddle, pair's complex or molecule with a partly filled d shell, where ωB97X-D3(BJ) finds that lower. Those states were tested for stability only in that functional, from which the others start. The d⁰ molecules of Cr, Ru and Os were tested too, unless a doubt says otherwise, but are taken as open shells only where all four functionals prefer that by 8 kJ/mol or more, since exact exchange favours it. Other singlet molecules are restricted and untested. r²SCAN has no exact exchange, and usually puts barriers too low. Spin–orbit coupling is left out, but for the levels of free O, OH and halogen atoms, which are from separate first-order PBE0 runs in our DFT code.", "CCSD(T)": "On restricted Hartree–Fock orbitals with a frozen core, in def2-TZVPP, plus MP2's change on going to def2-QZVPP. It isn't extrapolated to a complete basis. Transition metals' outer s and p shells, and the d shells of Ga to Br and In to I, are correlated in these valence bases with no counterpoise correction, which overbinds their saddles and complexes (by up to 26 kJ/mol, or 39%, in a few tests in MP2).", "thermal_terms": "Ideal gases at 1 bar, of rigid rotors with unscaled harmonic vibrations, each in one conformer. The entropy of modes under about 100 cm⁻¹ is damped by Grimme's formula. All the methods share these terms.", "rates": "Transition-state theory from the free reactants over each saddle, with Eckart's tunnelling. That is in series with their meeting, as hard spheres 5 Å across, and with the products' parting, by detailed balance with such a meeting (or for a single product, with its falling apart at kT/h). They're forward rates, in the limit of high pressure, with any complex in a steady state. An error of 10 kJ/mol changes one eightfold at 300 °C. The shared entropies' error can be tenfold too, and isn't in the spread."}, "known_errors": ["Against measurements on small molecules, ωB97M-V missed three of our five marks. Its reaction enthalpies are off by 7 kJ/mol on average (8%) in 27 cases with no transition metal, which passed, and by 20 (24%) in 14 with one, which missed. Its 16 rates of abstraction are off threefold on average, which passed. Its 12 other rates are off twentyfold, and their changes between like cases by 106%, which missed. The worst are its only two of transition metals: Ti(NMe2)4 with NH3 is ten million times too slow, for no known reason, and Fe(CO)4 with H2, which changes spin, 20,000 times too fast. Its 20 activation energies are off by 7 kJ/mol (42%), which missed. In that order CCSD(T), which lacks that Ti case, is off by 6%, 16%, elevenfold, eightfold and 21%. Four more cases have no calculated rate. Nearly all the rates are of silanes and germanes, and none is of Mo, W, Ru, Rh or Ir, nor of an exchange between centres, a silylation, an addition to an oxo or a transfer of O.", "In 47 random cases with a rate, most of them small, a separate search from other random starts gave one over ten times higher in 1 (2%), by 300,000 times, and over ten times lower in 2.", "DFT refines only the potential's lowest saddle for a stage, unless that fails. "], "molecules": {"GaH2F": {"spin": "singlet", "reacting_bonds": ["Ga–F 1.76 Å, order 0.95"], "charges_e": ["Ga +0.54"], "dipole_D": 2.26, "symmetry_number": 2}, "AlH3": {"spin": "singlet", "reacting_bonds": ["Al–H 1.59 Å, order 0.95"], "charges_e": ["Al +0.49"], "dipole_D": 0.0, "symmetry_number": 6}, "GaH3": {"spin": "singlet", "reacting_bonds": ["Ga–H 1.57 Å, order 0.96"], "charges_e": ["Ga +0.40"], "dipole_D": 0.0, "symmetry_number": 6}, "AlH2F": {"spin": "singlet", "reacting_bonds": ["Al–F 1.66 Å, order 1.08"], "charges_e": ["Al +0.61"], "dipole_D": 1.37, "symmetry_number": 2}}, "reaction_enthalpy_at_298_K_kJ_mol": {"ωB97M-V": -87.2, "PW6B95-D3(BJ)": -84.9, "PBE0-D3(BJ)": -84.5, "r²SCAN-D4": -85.9, "CCSD(T)": -90.5, "range": "6.0 kJ/mol, 7% of their mean size", "signs": "agree"}, "of_which_zero_point_kJ_mol": 1.3, "reaction_entropy_at_298_K_J_mol_K": -1.0, "ωB97M-V_reaction_free_energy_at_1_bar_kJ_mol": {"100 °C": -86.8, "200 °C": -86.6, "300 °C": -86.5, "400 °C": -86.3}, "paths": [{"whole_spin": "singlet", "tries": 64, "path": "The lowest found. A lower one may exist.", "stages": [{"no_barrier": "On the potential the free reactants can fall together into the products' complex with no barrier. ωB97X-D3(BJ) single points at 22 places on that approach, from +0 to -209 kJ/mol over those molecules in their lowest spins, show none over 4 kJ/mol, though one between two of them wouldn't show, and that functional and basis tend to bind more than ωB97M-V does."}], "lowest_complexes_found": [{"what": "the products' complex", "enthalpy_over_the_free_reactants_at_298_K_kJ_mol": {"ωB97M-V": -195.6, "PW6B95-D3(BJ)": -202.4, "PBE0-D3(BJ)": -206.8, "r²SCAN-D4": -214.9, "range": "19.3 kJ/mol, 9% of their mean size", "signs": "agree"}, "entropy_at_298_K_J_mol_K": -141.0, "parting": ["Ga–F 3.60 Å, order 0.00", "Al–H 3.47 Å, order 0.00"], "forming": ["Ga–H 1.55 Å, order 0.96", "Al–F 1.66 Å, order 1.08"], "other_bonds_between_the_two": ["Ga–Al 2.56 Å, order 0.39", "Ga–H 1.74 Å, order 0.46", "H–Al 1.74 Å, order 0.48"], "charge_on_the_first_reactants_atoms_e": -0.16}, {"what": "the reactants' complex", "enthalpy_over_the_free_reactants_at_298_K_kJ_mol": {"ωB97M-V": -98.2, "PW6B95-D3(BJ)": -106.6, "PBE0-D3(BJ)": -111.4, "r²SCAN-D4": -117.0, "range": "18.8 kJ/mol, 17% of their mean size", "signs": "agree"}, "entropy_at_298_K_J_mol_K": -139.9, "parting": ["Ga–F 1.76 Å, order 0.95", "Al–H 1.75 Å, order 0.47"], "forming": ["Ga–H 1.73 Å, order 0.47", "Al–F 3.60 Å, order 0.00"], "other_bonds_between_the_two": ["Ga–Al 2.56 Å, order 0.37", "H–Al 1.75 Å, order 0.47"], "charge_on_the_first_reactants_atoms_e": -0.03}]}], "rates": {"no_saddle": "The methods enter only by the reaction's free energy, so their agreement says nothing of the rate's error.", "°C": [100, 200, 300, 400], "log10_rate_constant_cm3_per_molecule_and_s": {"hard spheres": [-9.3, -9.3, -9.2, -9.2]}, "ωB97M-V_log10_chance_per_collision": [0.0, 0.0, 0.0, 0.0], "ωB97M-V_limited_at_300_°C_by": "the reactants' meeting, so this is only a ceiling, and the need to line up can make the real rate far lower"}, "run_times": ["search over shapes, conformers and spins, with the learned potential OrbMol-v2, 4 runs (4 atoms): 10 to 15 s each on 4 vCPUs (AMD EPYC, Intel Xeon).", "ωB97X-D3(BJ) relaxations and vibrations, and single points in four functionals, in PySCF, 4 runs (4 atoms): 15 to 42 s each on 4 vCPUs (AMD EPYC, Intel Xeon).", "search for a reaction's path, with the learned potential OrbMol-v2 (8 atoms): 101 s on 16 vCPUs (AMD EPYC).", "ωB97X-D3(BJ) single points along a path, in PySCF (8 atoms): 84 s on 4 vCPUs (AMD EPYC).", "ωB97X-D3(BJ) relaxation of a complex, its vibrations, and single points in four functionals, in PySCF, 2 runs (8 atoms): 182 to 194 s each on 4 vCPUs (AMD EPYC).", "CCSD(T) in a triple-zeta basis, and MP2 in that and a quadruple-zeta one, in PySCF, 4 runs (4 atoms): 7 to 51 s each on 4 vCPUs (AMD EPYC, Intel Xeon)."]}